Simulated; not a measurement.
{"property": "the segregation of a surface solute to a step, and its effect on the step's energy", "crystal": "bcc W", "terrace": "(110)", "step": "the step along [1-11]", "guest": "Mo", "series": ["Solutes at the step along [1-11] on W(110), by the guest", "Mo as a solute at steps, by the surface and its step"], "method": "Plane-wave PAW DFT in VASP 6.6.1, in r²SCAN+rVV10, PBEsol and RPBE, with the datasets Mo_pv and W_sv (made for PBE), a cutoff of 400 eV and 0.3 eV of first-order Methfessel–Paxton smearing, from which the energies are extrapolated to none. In rVV10, b is 11.95. PBEsol relaxed the atoms, keeping their symmetry, until no force passed 0.017 eV/Å, with rough real-space projectors and 8 k-points in the whole zone. Each method's energy is a single point on that structure, stretched to the method's own bulk lattice, on 18 k-points in PBEsol and as dense a mesh in the others. The guest began with 6 μB (shared over all its dataset's valence electrons) in every run, with collinear spins, from a density without spin. The guest's moment is that within its PAW sphere. There is no spin–orbit, zero-point or thermal term. No reconstruction was tried, though some real faces and edges have one. The slab is a (5 4 -1) vicinal face of 69 atoms, about 5 layers thick with its lowest 33 atoms held, whose terraces are 11.6 Å wide. It has one guest in each 8.2 Å along the steps. All sites share that cell and k-mesh, and the single points have a dipole correction.", "definitions": "The guest took the place of one W atom in the top layer: in the terrace's middle, in the step's edge, or in its foot, which is the lower terrace's first bare row. It was also added against the step, where the next row would begin, and in each sort of hollow in the terrace's middle. Those slabs have one more W atom, which is counted at the bulk metal's energy, as if it came from a kink. Deeper sites, kinks and pairs of guests weren't tried, and any of them may lie lower. The binding is the lowest energy in the terrace's middle less the lowest at the step, so a positive one means that the guest gathers at steps. The ratio of occupancies is the Boltzmann factor of that alone, for dilute guests in equilibrium. The change in the step's energy is for moving one guest from the terraces to each 8.2 Å of step. Distances are PBEsol's, with the edge and the terrace's plane taken at the unrelaxed sites, and neighbours' coordinates are along the step, across it towards the lower terrace, and up from the terrace. A change in the work function is from the clean slab's, is converged only to about 0.04 eV, and is left out where a run's density hadn't settled enough for that.", "known_errors": "This method missed our check against 30 observations of whether a guest gathers at steps, which asked it to beat always guessing steps. The sign of r²SCAN+rVV10's binding was right in 27 of the 29 that it was run on, and PBEsol's and RPBE's in 28 of 30, exactly as many as by that guess. Every wrong sign was that of a binding within about 0.06 eV of zero, and r²SCAN+rVV10's for Fe in Pt compared unlike magnetic states. The test is weak: only two of the observed guests stay on terraces, several were seen as rows and not as single atoms, and it doesn't test the binding's size. Those counts are for our usual k-mesh. On a denser one, r²SCAN+rVV10's binding of S on Cu(100) goes from just under zero to 0.02 eV, which makes that sign wrong too. The cell's size is the largest numerical error that we found. In PBEsol tests of guests on Cu, Mo and Ru, terraces about 1.5 times as wide moved the binding by 0.01 to 0.12 eV, which is 5 to 40% of those over 0.1 eV. From five to seven layers, that of Cu in Mo ranged from 0.30 to 0.35 eV. From five to eight, that of In in Cu fell from 0.13 to 0.09 eV, though on a denser k-mesh only from 0.11 to 0.10. Denser meshes moved four guests' bindings by at most 0.02 eV (17%), but that of S on a thinner slab of Cu(100) from 0.03 to 0.06 eV. For 40 guests on Cu and Ag that we chose for their sensitivity to the mesh, one 1.4 times as dense each way as our usual one moved the bindings by a median of 0.03 eV and by at most 0.05 eV, and those over 0.1 eV by 4 to 30%. On Al, a mesh 1.7 times as dense each way as our usual one moved them by up to 0.05 eV, which took that of Ag from 0.25 to 0.20 eV (20%). Relaxing in each method moved those of In and O on Cu, which have no spin, by under 0.01 eV (5%). In r²SCAN+rVV10 it lowered that of Mo in Cu, whose moment differs between methods, by 0.03 eV (19%). Randomly moved starts found no lower site in four cases.", "binding_to_the_step_eV": {"r²SCAN+rVV10": 0.17, "PBEsol": 0.15, "RPBE": 0.16}, "agreement": "The methods agree on its sign, and their range is 11% of their mean.", "energies_relative_to_that_in_the_terrace_eV": {"in the edge": {"r²SCAN+rVV10": -0.17, "PBEsol": -0.15, "RPBE": -0.16}, "in the foot": {"r²SCAN+rVV10": 0.12, "PBEsol": 0.11, "RPBE": 0.12}, "added against the step": {"r²SCAN+rVV10": 0.39, "PBEsol": 0.4, "RPBE": 0.32}, "added on the terrace": {"r²SCAN+rVV10": 1.04, "PBEsol": 1.09, "RPBE": 0.84}}, "lowest_at_the_step": {"r²SCAN+rVV10": "in the edge", "PBEsol": "in the edge", "RPBE": "in the edge"}, "check_of_the_k_mesh": "On the relaxations' mesh, which is about 1.5 times as coarse each way, PBEsol's binding changes by -2 meV (2%), and its energies relative to the terrace by up to 24 meV. The values' own mesh usually errs by much less.", "log10_of_the_ratio_of_the_best_step_site's_occupancy_to_the_best_terrace_site's": {"25 °C": {"r²SCAN+rVV10": 2.8, "PBEsol": 2.5, "RPBE": 2.6}, "200 °C": {"r²SCAN+rVV10": 1.8, "PBEsol": 1.6, "RPBE": 1.7}, "400 °C": {"r²SCAN+rVV10": 1.2, "PBEsol": 1.1, "RPBE": 1.2}}, "change_in_the_step's_energy_at_this_coverage_meV_per_ang": {"r²SCAN+rVV10": -20, "PBEsol": -18, "RPBE": -19}, "clean_step_energy_from_thicker_slabs_meV_per_ang": {"r²SCAN+rVV10": 220, "PBEsol": 209, "RPBE": 180}, "sites": [{"site": 1, "place": "in the terrace", "nearest_atoms": "4 W beneath the surface at 2.68 to 3.12 Å and 6 W of the terrace at 2.70 to 3.18 Å", "above_the_terrace's_plane_ang": -0.06, "energy_relative_to_that_in_the_terrace_eV": {"r²SCAN+rVV10": 0.0, "PBEsol": 0.0, "RPBE": 0.0}, "change_in_the_work_function_eV": {"PBEsol": -0.02}, "moment_muB": {"r²SCAN+rVV10": 0.0, "PBEsol": 0.0, "RPBE": 0.0}, "neighbours_from_the_guest_ang": ["W -0.90 1.28 -2.17", "W 0.92 -1.29 -2.17", "W 0.95 2.53 -0.03", "W -0.89 -2.58 -0.02", "W 2.74 -0.01 -0.01", "W -2.74 0.01 -0.01", "W -1.79 2.53 -0.03", "W -1.82 -1.29 -2.17", "W 1.83 1.28 -2.18", "W 1.85 -2.58 -0.02"]}, {"site": 2, "place": "in the edge", "nearest_atoms": "1 W beneath the surface at 2.54 Å, 1 W of the terrace at 2.66 Å, 1 W of the foot at 2.67 Å and 2 W of the edge at 2.73 to 2.76 Å", "beyond_the_edge_ang": -0.12, "above_the_edge_ang": -0.15, "energy_relative_to_that_in_the_terrace_eV": {"r²SCAN+rVV10": -0.17, "PBEsol": -0.15, "RPBE": -0.16}, "change_in_the_work_function_eV": {"PBEsol": -0.04}, "moment_muB": {"r²SCAN+rVV10": 0.0, "PBEsol": 0.0, "RPBE": 0.0}, "neighbours_from_the_guest_ang": ["W 0.85 -1.17 -2.09", "W -0.92 -2.50 0.06", "W -0.97 1.44 -2.03", "W -2.73 -0.01 -0.01", "W 2.76 -0.01 -0.01", "W -1.88 -1.17 -2.10", "W 1.76 1.44 -2.04", "W 1.82 -2.51 0.05"]}, {"site": 3, "place": "in the foot", "nearest_atoms": "2 W of the edge at 2.67 to 3.06 Å, 2 W of the terrace at 2.71 to 3.13 Å, 2 W of the foot at 2.73 Å and 6 W beneath the surface at 2.75 to 3.18 Å", "beyond_the_edge_ang": 1.32, "above_the_edge_ang": -2.19, "energy_relative_to_that_in_the_terrace_eV": {"r²SCAN+rVV10": 0.12, "PBEsol": 0.11, "RPBE": 0.12}, "change_in_the_work_function_eV": {"PBEsol": 0.0}, "moment_muB": {"r²SCAN+rVV10": 0.0, "PBEsol": 0.0, "RPBE": 0.0}, "neighbours_from_the_guest_ang": ["W 0.98 -1.44 2.02", "W 0.93 2.55 -0.12", "W 2.73 0.00 0.00", "W -2.73 0.00 0.00", "W -0.93 1.27 -2.26", "W 0.89 -1.29 -2.26", "W -0.91 -2.61 -0.06", "W -1.76 -1.45 2.04", "W -1.80 2.55 -0.12", "W 1.80 1.27 -2.26", "W 1.82 -2.61 -0.06", "W -1.84 -1.29 -2.26"]}, {"site": 4, "place": "added against the step", "nearest_atoms": "1 W of the foot at 2.42 Å, 2 W of the terrace at 2.66 to 2.91 Å and 1 W of the edge at 2.69 Å", "beyond_the_edge_ang": 2.43, "above_the_edge_ang": -0.29, "energy_relative_to_that_in_the_terrace_eV": {"r²SCAN+rVV10": 0.39, "PBEsol": 0.4, "RPBE": 0.32}, "change_in_the_work_function_eV": {"PBEsol": -0.17}, "moment_muB": {"r²SCAN+rVV10": 0.0, "PBEsol": 0.0, "RPBE": 0.0}, "neighbours_from_the_guest_ang": ["W 0.74 -1.15 -2.00", "W -1.11 1.43 -1.95", "W -1.06 -2.47 0.15", "W 1.61 1.45 -1.94", "W -2.03 -1.10 -1.88", "W 1.66 -2.49 0.13"]}, {"site": 5, "place": "added on the terrace", "nearest_atoms": "4 W of the terrace at 2.43 to 2.82 Å", "above_the_terrace's_plane_ang": 1.76, "energy_relative_to_that_in_the_terrace_eV": {"r²SCAN+rVV10": 1.04, "PBEsol": 1.09, "RPBE": 0.84}, "change_in_the_work_function_eV": {"PBEsol": -0.45}, "moment_muB": {"r²SCAN+rVV10": 0.0, "PBEsol": 0.0, "RPBE": 0.0}, "neighbours_from_the_guest_ang": ["W -0.96 1.29 -1.83", "W 0.91 -1.33 -1.84", "W 1.74 1.24 -1.72", "W -1.80 -1.28 -1.74"]}], "clean_slab_in_PBEsol": {"work_function_eV": 4.7, "atom_of_the_terrace": {"neighbours_within_3.3_ang": 10, "filled_d_states'_centre_relative_to_the_Fermi_level_eV": -2.42}, "atom_of_the_foot": {"neighbours_within_3.3_ang": 12, "filled_d_states'_centre_relative_to_the_Fermi_level_eV": -2.63}, "atom_of_the_edge": {"neighbours_within_3.3_ang": 8, "filled_d_states'_centre_relative_to_the_Fermi_level_eV": -2.23}}, "bulk_lattices_ang": {"r²SCAN+rVV10": {"a": 3.168}, "PBEsol": {"a": 3.156}, "RPBE": {"a": 3.198}}, "run_times": ["r²SCAN+rVV10 fit of a bulk lattice, in VASP (1 atoms): 93 s on 16 vCPUs (AMD EPYC).", "PBEsol fit of a bulk lattice, in VASP (1 atoms): 35 s on 16 vCPUs (AMD EPYC).", "RPBE fit of a bulk lattice, in VASP (1 atoms): 32 s on 16 vCPUs (AMD EPYC).", "PBEsol relaxation of a slab, in VASP (23 atoms): 814 s on 16 vCPUs (AMD EPYC).", "PBEsol relaxation of a slab, in VASP, 5 runs (69 to 70 atoms): 1,536 to 3,372 s each on 32 vCPUs (AMD EPYC, Intel Xeon).", "PBEsol relaxation of a slab, in VASP, which ended unfinished (70 atoms): 7,861 s on 32 vCPUs (AMD EPYC).", "PBEsol single point of a slab, in VASP, 7 runs (69 to 70 atoms): 1,054 to 2,886 s each on 32 vCPUs (AMD EPYC, Intel Xeon).", "r²SCAN+rVV10 single point of a slab, in VASP, 5 runs (69 to 70 atoms): 2,614 to 5,620 s each on 32 vCPUs (AMD EPYC, Intel Xeon).", "RPBE single point of a slab, in VASP, 5 runs (69 to 70 atoms): 2,198 to 5,474 s each on 32 vCPUs (AMD EPYC, Intel Xeon)."]}